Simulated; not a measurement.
{"subject": "Diffusion of the Al vacancy along the Σ5 (310)[001] symmetric tilt boundary of Al3Sc (L12)", "series": ["Vacancies, alone or with a guest, diffusing along the Σ5 (310)[001] symmetric tilt boundary of Al3Sc (L12), in which the moving element changes", "Diffusion of the Al vacancy along grain boundaries of Al3Sc (L12), in which the boundary changes"], "method": "Plane-wave PAW r²SCAN, at a cutoff of 330 eV, with no spin–orbit coupling, zero-point energy, tunnelling or entropy. The periodic cell has 176 sites and one defect, 8.2 Å from its images. Its size is fixed, as are the atoms at its second boundary, 14.6 Å away. The perfect crystal's cell has 108 sites, and meshes that are about as dense. A learned potential proposed the defect's forms and the hops between them, some of several atoms at once, within about 4.5 Å of the boundary. An optimiser of ours then relaxed on r²SCAN's forces the forms that might be lowest, and the forms and saddles of the lowest routes, aiming at 0.03 eV/Å, on 4 k-points and with a Gaussian smearing of 0.25 eV. Those runs had no spin. Each relaxed hop was traced from end to end, in steps that move no atom by more than about 1 Å, so a short one may have no points but its ends and its top. No frequencies were calculated. Each energy is a single point on 19 k-points, with a search for lower electronic states, extrapolated from a smearing of 0.15 eV. There the program solves a few k-points and interpolates to the rest, and the search's trials take a coarser mesh. The other methods are such single points on r²SCAN's deciding structures, on 19 k-points, scaled to their own volume of Al3Sc: PBEsol (300 eV, lengths × 0.9961) and RPBE (300 eV, lengths × 1.0128). Lengths, charges and moments are r²SCAN's. A route is a chain of hops that carries the defect on without end, at least partly along the named direction, and its migration barrier is its highest point over that defect's lowest form. Either element could hop into the vacancy, making antisites near it (up to three in the search's starts), so the defect is any such group that lacks one Al atom, and it travels whole. Routes that need a second vacancy are left out. The clean boundary has the crystal's composition, and a strongly bound defect may mean that a real one doesn't. Each migration barrier counts from the lowest state in its own cell, so where the boundary binds the mover it can have a higher one than the crystal and still carry more.", "known_errors": "In random cases without a gap, a second search, twice as hard and on another potential, changed the easiest direction's value by 0.03 eV on average (2% of the mean value), and by over 0.1 eV in 4 of 32, and the other direction's by 0.02 eV on average (1% of the mean value), and by over 0.1 eV in 3 of 32. In tests, mostly of metals' grain boundaries, a new search in a cell of about twice the area changed the easiest direction's value by 0.15 eV on average (8% of the mean value), and by over 0.1 eV in 7 of 12, and the other direction's by 0.13 eV on average (6% of the mean value), and by over 0.1 eV in 3 of 11. One ordered boundary or interface at 0 K isn't a real one, which is more disordered and has many routes. ", "lab_check": "Too few measurements could be compared to pass or fail our migration barriers in conducting compounds. The mean error of r²SCAN was 1.56 eV for 3 loosely measured activation energies of guests in films of TiN (205% of their size, with all of ours too high). Such measurements disagree widely, and a film may have open gaps between its grains.", "clean_boundary": {"method": "r²SCAN", "crystal": "L12", "sigma": 5, "disorientation_deg": 36.87, "energy_J_m2": 0.948, "excess_volume_A": 0.36, "work_of_separation_J_m2": 2.34, "roomiest_hole_radius_A": 2.33, "roomiest_hole_radius_in_the_bulk_A": 2.04, "repeat_in_coincidence_cells": 1, "found_by": "A search of 14,203 trials on interatomic potentials, ranked by the learned PET-MAD, varied the grains' slide, the boundary's number of atoms and its repeat, at the crystal's composition. r²SCAN relaxed the lowest candidates, and this is the lowest of those that ended soundly, or the simplest that ties with it."}, "in_the_perfect_crystal": [{"defect": "the Al vacancy", "searched": {"PET-MAD": {"starts": 78, "forms": 46, "paths": 24}, "r²SCAN": {"forms": 7, "paths": 1}}, "forms": [{"form": "A", "emptiest_Al_site_before_it_was_emptied": {"neighbours_A": {"Sc": [2.89, 2.89, 2.89, 2.89], "Al": [2.89, 2.89, 2.89, 2.89, 2.89, 2.89, 2.89, 2.89]}, "next_atom_beyond_those_A": 4.09, "Voronoi_volume_A3": 17.1}, "nearest_atom_to_that_site_now_A": 2.86, "over_the_lowest_form_eV": {"r²SCAN": 0.0}}, {"form": "B", "antisites": ["Sc on Al, 2.9 Å from the empty site"], "element_of_the_empty_site": "Sc", "emptiest_Sc_site_before_it_was_emptied": {"neighbours_A": {"Al": [2.89, 2.89, 2.89, 2.89, 2.89, 2.89, 2.89, 2.89, 2.89, 2.89, 2.89, 2.89]}, "next_atom_beyond_those_A": 4.09, "Voronoi_volume_A3": 17.1}, "nearest_atom_to_that_site_now_A": 2.6, "over_the_lowest_form_eV": {"r²SCAN": 1.49}}, {"form": "C", "antisites": ["Sc on Al, 5.0 Å from the empty site"], "element_of_the_empty_site": "Sc", "emptiest_Sc_site_before_it_was_emptied": {"neighbours_A": {"Al": [2.89, 2.89, 2.89, 2.89, 2.89, 2.89, 2.89, 2.89, 2.89, 2.89, 2.89, 2.89]}, "next_atom_beyond_those_A": 4.09, "Voronoi_volume_A3": 17.1}, "nearest_atom_to_that_site_now_A": 2.81, "over_the_lowest_form_eV": {"r²SCAN": 1.73}}, {"form": "D", "antisites": ["Al on Sc, 2.9 Å from the empty site", "Sc on Al, 5.8 Å from the empty site"], "element_of_the_empty_site": "Al", "emptiest_Al_site_before_it_was_emptied": {"neighbours_A": {"Sc": [2.89, 2.89, 2.89, 2.89], "Al": [2.89, 2.89, 2.89, 2.89, 2.89, 2.89, 2.89, 2.89]}, "next_atom_beyond_those_A": 4.09, "Voronoi_volume_A3": 17.1}, "nearest_atom_to_that_site_now_A": 2.59, "over_the_lowest_form_eV": {"r²SCAN": 2.68}}, {"form": "E", "antisites": ["Al on Sc, 2.9 Å from the empty site", "Sc on Al, 2.9 Å from the empty site"], "element_of_the_empty_site": "Al", "emptiest_Al_site_before_it_was_emptied": {"neighbours_A": {"Sc": [2.89, 2.89, 2.89, 2.89], "Al": [2.89, 2.89, 2.89, 2.89, 2.89, 2.89, 2.89, 2.89]}, "next_atom_beyond_those_A": 4.09, "Voronoi_volume_A3": 17.1}, "nearest_atom_to_that_site_now_A": 2.3, "over_the_lowest_form_eV": {"r²SCAN": 2.73}}, {"form": "F", "antisites": ["Al on Sc, 2.9 Å from the empty site", "Sc on Al, 4.1 Å from the empty site"], "element_of_the_empty_site": "Al", "emptiest_Al_site_before_it_was_emptied": {"neighbours_A": {"Sc": [2.89, 2.89, 2.89, 2.89], "Al": [2.89, 2.89, 2.89, 2.89, 2.89, 2.89, 2.89, 2.89]}, "next_atom_beyond_those_A": 4.09, "Voronoi_volume_A3": 17.1}, "nearest_atom_to_that_site_now_A": 2.45, "over_the_lowest_form_eV": {"r²SCAN": 2.78}}, {"form": "G", "antisites": ["Al on Sc, 2.9 Å from the empty site", "Sc on Al, 5.0 Å from the empty site"], "element_of_the_empty_site": "Al", "emptiest_Al_site_before_it_was_emptied": {"neighbours_A": {"Sc": [2.89, 2.89, 2.89, 2.89], "Al": [2.89, 2.89, 2.89, 2.89, 2.89, 2.89, 2.89, 2.89]}, "next_atom_beyond_those_A": 4.09, "Voronoi_volume_A3": 17.1}, "nearest_atom_to_that_site_now_A": 2.51, "over_the_lowest_form_eV": {"r²SCAN": 2.91}}], "main_hops": [{"hop": 1, "between_forms": ["A", "A"], "atoms_that_move_A": [["Al", 2.83]], "Al_at_the_top": {"neighbours_A": {"Al": [2.54, 2.54, 2.95, 2.95], "Sc": [2.77, 2.77]}, "next_atom_beyond_those_A": 3.44, "Voronoi_volume_A3": 21.6, "Bader_charge_e": -0.72}, "top_over_its_two_ends_eV": {"r²SCAN": [1.05, 1.05]}, "top_over_the_lowest_form_eV": {"r²SCAN": 1.05}}], "lowest_route_in_any_direction": {"hops_in_a_repeat": 2, "repeat_A": 4.09, "highest_hop": 1, "migration_barrier_eV": {"r²SCAN": 1.05, "PBEsol": 0.99, "RPBE": 0.91}}}], "at_the_boundary": [{"defect": "the Al vacancy", "searched": {"PET-MAD": {"starts": 804, "forms": 272, "paths": 104}, "r²SCAN": {"forms": 8, "paths": 7}}, "forms": [{"form": "A", "emptiest_Al_site_before_it_was_emptied": {"height_A": 0.86, "neighbours_A": {"Al": [2.65, 2.7, 2.72, 2.72, 2.72, 2.76, 2.82, 2.82], "Sc": [3.01, 3.01]}, "next_atom_beyond_those_A": 3.91, "Voronoi_volume_A3": 16.8}, "nearest_atom_to_that_site_now_A": 2.57, "over_the_lowest_form_eV": {"r²SCAN": 0.0}}, {"form": "B", "emptiest_Al_site_before_it_was_emptied": {"height_A": 0.38, "neighbours_A": {"Al": [2.65, 2.65, 2.65, 2.73, 2.76, 3.15], "Sc": [2.85, 2.85, 2.96, 2.96]}, "next_atom_beyond_those_A": 3.8, "Voronoi_volume_A3": 16.7}, "nearest_atom_to_that_site_now_A": 2.51, "over_the_lowest_form_eV": {"r²SCAN": 0.52}}, {"form": "C", "emptiest_Al_site_before_it_was_emptied": {"height_A": 1.88, "neighbours_A": {"Al": [2.54, 2.71, 2.71, 2.72, 2.73, 3.15], "Sc": [2.87, 2.87, 2.95, 2.95]}, "next_atom_beyond_those_A": 3.81, "Voronoi_volume_A3": 17.0}, "nearest_atom_to_that_site_now_A": 2.26, "over_the_lowest_form_eV": {"r²SCAN": 0.55}}, {"form": "D", "emptiest_Al_site_before_it_was_emptied": {"height_A": 1.24, "neighbours_A": {"Al": [2.75, 2.75, 2.82, 2.82, 2.92, 2.93, 2.94, 2.94, 3.5], "Sc": [2.9, 2.9, 3.22]}, "next_atom_beyond_those_A": 4.06, "Voronoi_volume_A3": 18.1}, "nearest_atom_to_that_site_now_A": 2.7, "over_the_lowest_form_eV": {"r²SCAN": 0.59}}, {"form": "E", "emptiest_Al_site_before_it_was_emptied": {"height_A": 3.26, "neighbours_A": {"Al": [2.7, 2.86, 2.86, 2.88, 2.88, 2.94, 2.94, 2.96, 2.96], "Sc": [2.85, 2.89, 2.9]}, "next_atom_beyond_those_A": 3.96, "Voronoi_volume_A3": 16.9}, "nearest_atom_to_that_site_now_A": 2.48, "over_the_lowest_form_eV": {"r²SCAN": 0.74}}, {"form": "F", "emptiest_Al_site_before_it_was_emptied": {"height_A": 0.55, "neighbours_A": {"Al": [2.72, 2.74, 2.74, 2.74, 2.75, 2.75, 2.76], "Sc": [2.89, 2.9, 2.9]}, "next_atom_beyond_those_A": 3.92, "Voronoi_volume_A3": 16.5}, "nearest_atom_to_that_site_now_A": 2.57, "over_the_lowest_form_eV": {"r²SCAN": 0.86}}, {"form": "G", "emptiest_Al_site_before_it_was_emptied": {"height_A": 0.65, "neighbours_A": {"Al": [2.54, 2.76, 2.78, 2.78, 2.92, 2.92], "Sc": [2.89, 2.89, 3.2, 3.2]}, "next_atom_beyond_those_A": 3.94, "Voronoi_volume_A3": 18.7}, "nearest_atom_to_that_site_now_A": 2.13, "over_the_lowest_form_eV": {"r²SCAN": 0.9}}, {"form": "H", "emptiest_Al_site_before_it_was_emptied": {"height_A": 2.92, "neighbours_A": {"Al": [2.72, 2.72, 2.87, 2.87, 2.88, 2.9, 2.91, 2.91], "Sc": [2.91, 2.91, 3.05, 3.05]}, "next_atom_beyond_those_A": 3.95, "Voronoi_volume_A3": 17.1}, "nearest_atom_to_that_site_now_A": 2.43, "over_the_lowest_form_eV": {"r²SCAN": 1.18}}], "main_hops": [{"hop": 1, "between_forms": ["A", "D"], "atoms_that_move_A": [["Al", 2.7]], "Al_at_the_top": {"height_A": 0.8, "neighbours_A": {"Al": [2.54, 2.61, 2.66, 2.71]}, "next_atom_beyond_those_A": 3.0, "Voronoi_volume_A3": 21.0}, "top_over_its_two_ends_eV": {"r²SCAN": [0.89, 0.3]}, "top_over_the_lowest_form_eV": {"r²SCAN": 0.89}}, {"hop": 2, "between_forms": ["A", "B"], "atoms_that_move_A": [["Al", 2.52], ["Al", 2.49]], "Al_at_the_top": {"height_A": 0.93, "neighbours_A": {"Al": [2.62, 2.62, 2.7, 2.77, 2.89, 3.01, 3.06, 3.07], "Sc": [2.95, 2.96]}, "next_atom_beyond_those_A": 3.68, "Voronoi_volume_A3": 17.9}, "top_over_its_two_ends_eV": {"r²SCAN": [1.17, 0.65]}, "top_over_the_lowest_form_eV": {"r²SCAN": 1.17}}, {"hop": 3, "between_forms": ["B", "G"], "atoms_that_move_A": [["Al", 2.45]], "Al_at_the_top": {"height_A": 0.11, "neighbours_A": {"Al": [2.53, 2.53, 2.57, 3.01], "Sc": [3.03, 3.03, 3.07]}, "next_atom_beyond_those_A": 3.64, "Voronoi_volume_A3": 21.5}, "top_over_its_two_ends_eV": {"r²SCAN": [0.69, 0.31]}, "top_over_the_lowest_form_eV": {"r²SCAN": 1.21}}, {"hop": 4, "between_forms": ["C", "H"], "atoms_that_move_A": [["Al", 2.39]], "Al_at_the_top": {"height_A": 2.37, "neighbours_A": {"Al": [2.56, 2.56, 3.02, 3.03, 3.1, 3.1], "Sc": [2.82, 2.82]}, "next_atom_beyond_those_A": 3.64, "Voronoi_volume_A3": 20.6}, "top_over_its_two_ends_eV": {"r²SCAN": [0.86, 0.22]}, "top_over_the_lowest_form_eV": {"r²SCAN": 1.41}}, {"hop": 5, "between_forms": ["H", "F"], "atoms_that_move_A": [["Al", 2.42]], "Al_at_the_top": {"height_A": 1.59, "neighbours_A": {"Al": [2.57, 2.57, 2.92, 2.98, 3.19], "Sc": [2.81, 2.81]}, "next_atom_beyond_those_A": 3.53, "Voronoi_volume_A3": 21.1}, "top_over_its_two_ends_eV": {"r²SCAN": [0.43, 0.75]}, "top_over_the_lowest_form_eV": {"r²SCAN": 1.61}}], "lowest_route_along_[001]": {"hops_in_a_repeat": 2, "repeat_A": {"[001]": 4.09, "[1-30]": 0.0}, "highest_hop": 1, "migration_barrier_eV": {"r²SCAN": 0.89, "PBEsol": 0.78, "RPBE": 0.71}}, "lowest_route_along_[1-30]": {"hops_in_a_repeat": 6, "repeat_A": {"[001]": 0.0, "[1-30]": 12.92}, "highest_hop": 5, "migration_barrier_eV": {"r²SCAN": 1.61, "PBEsol": 1.46, "RPBE": 1.37}}}], "result": {"in the perfect crystal": {"migration_barrier_eV": {"r²SCAN": 1.05, "PBEsol": 0.99, "RPBE": 0.91}}, "along [001]": {"migration_barrier_eV": {"r²SCAN": 0.89, "PBEsol": 0.78, "RPBE": 0.71}}, "along [1-30]": {"migration_barrier_eV": {"r²SCAN": 1.61, "PBEsol": 1.46, "RPBE": 1.37}}, "segregation_energy_eV_negative_if_bound": {"r²SCAN": -1.12, "PBEsol": -1.08, "RPBE": -0.93}, "easiest_top_over_the_lowest_state_in_the_perfect_crystal_eV": {"r²SCAN": -0.22, "PBEsol": -0.3, "RPBE": -0.23}, "easiest_direction_less_the_perfect_crystal_eV": {"r²SCAN": -0.16, "PBEsol": -0.21, "RPBE": -0.2}, "agreement": "The methods agree on the sign. In r²SCAN, PBEsol and RPBE the migration barrier is lower along the boundary. They span 0.05 eV, or 24% of the largest.", "with_the_segregation_energy_counted": {"about": "That difference plus the segregation energy is the change in the activation energy of the flux that this defect carries, while it's dilute and in equilibrium with the perfect crystal. A strongly bound one soon fills its sites, and then gains less. Another defect may carry more.", "easiest_direction_less_the_perfect_crystal_eV": {"r²SCAN": -1.27, "PBEsol": -1.29, "RPBE": -1.13}, "agreement": "The methods agree on the sign. In r²SCAN, PBEsol and RPBE that flux has a lower activation energy along the boundary. They span 0.16 eV, or 12% of the largest."}, "log10_rates": {"about": "The common logarithm of (kT/h) exp(−E/kT), per second, with that migration barrier as E. The prefactor is assumed, and entropies and correlation are left out, so it may be off by a few powers of ten. It's for a defect that is already there.", "at_100_C": {"easiest direction": {"r²SCAN": 0.9, "PBEsol": 2.4, "RPBE": 3.3, "spread": 2.4}, "perfect crystal": {"r²SCAN": -1.3, "PBEsol": -0.5, "RPBE": 0.6, "spread": 1.9}}, "at_400_C": {"easiest direction": {"r²SCAN": 6.5, "PBEsol": 7.3, "RPBE": 7.8, "spread": 1.3}, "perfect crystal": {"r²SCAN": 5.3, "PBEsol": 5.7, "RPBE": 6.3, "spread": 1.0}}}}, "structures": {"of": "the Al vacancy, at the boundary, relaxed in r²SCAN", "cell_A": [[8.1732, 0.0, 0.0], [4.0866, 12.923, 0.0], [0.0, 0.0, 29.1493]], "boundary_at_z_A": 14.57, "symbols": "Sc Sc Sc Sc Sc Sc Al Al Al Al Al Al Al Al Al Al Al Al Al Al Al Al Al Al Sc Sc Sc Sc Sc Sc Sc Sc Sc Sc Sc Sc Sc Sc Sc Sc Sc Sc Sc Sc Sc Sc Sc Sc Sc Sc Sc Sc Sc Sc Sc Sc Sc Sc Sc Sc Sc Sc Al Al Al Al Al Al Al Al Al Al Al Al Al Al Al Al Al Al Al Al Al Al Al Al Al Al Al Al Al Al Al Al Al Al Al Al Al Al Al Al Al Al Al Al Al Al Al Al Al Al Al Al Al Al Al Al Al Al Al Al Al Al Al Al Al Al Al Al Al Al Al Al Al Al Al Al Al Al Al Al Al Al Al Al Al Al Al Al Al Al Al Al Al Al Al Al Al Al Al Al Al Al Al Al Al Al Al Al Al Al Al Al Al", "lowest_form_A": [[3.06, 11.27, 1.95], [1.02, 10.69, 28.38], [1.02, 3.98, 28.72], [7.15, 11.27, 1.95], [5.11, 10.69, 28.38], [5.11, 3.98, 28.72], [3.06, 8.68, 0.65], [3.06, 2.18, 0.86], [1.02, 6.67, 1.2], [1.02, 0.28, 1.24], [3.06, 4.71, 1.86], [3.06, 8.88, 27.26], [3.06, 2.26, 27.37], [3.06, 12.73, 28.6], [3.06, 6.12, 28.77], [7.15, 8.68, 0.65], [7.15, 2.18, 0.86], [5.11, 6.67, 1.2], [5.11, 0.28, 1.24], [7.15, 4.71, 1.86], [7.15, 8.88, 27.26], [7.15, 2.26, 27.37], [7.15, 12.73, 28.6], [7.15, 6.12, 28.77], [3.07, 7.35, 3.22], [3.07, 3.51, 4.54], [3.06, 12.53, 5.8], [3.06, 8.64, 7.12], [3.06, 4.76, 8.43], [3.06, 0.87, 9.7], [3.06, 9.93, 10.92], [3.06, 6.0, 12.4], [3.08, 2.2, 13.82], [3.1, 8.95, 14.14], [1.02, 1.68, 16.52], [1.02, 5.61, 17.77], [1.02, 9.44, 19.09], [1.02, 0.41, 20.36], [1.02, 4.28, 21.67], [1.02, 8.16, 22.98], [1.02, 12.04, 24.24], [1.02, 2.97, 25.48], [1.02, 6.9, 26.94], [7.15, 7.35, 3.22], [7.15, 3.51, 4.54], [7.15, 12.53, 5.8], [7.15, 8.64, 7.12], [7.15, 4.76, 8.43], [7.15, 0.87, 9.7], [7.15, 9.93, 10.92], [7.16, 6.0, 12.39], [7.14, 2.2, 13.82], [7.12, 8.95, 14.14], [5.11, 1.67, 16.51], [5.11, 5.59, 17.78], [5.11, 9.44, 19.1], [5.11, 0.4, 20.34], [5.11, 4.29, 21.67], [5.11, 8.15, 22.99], [5.11, 12.04, 24.24], [5.11, 2.97, 25.48], [5.11, 6.9, 26.94], [1.02, 9.31, 2.44], [1.02, 2.92, 2.51], [3.07, 0.92, 3.26], [1.02, 11.9, 3.86], [1.02, 5.42, 3.86], [3.06, 9.94, 4.49], [1.02, 8.0, 5.15], [1.02, 1.55, 5.16], [3.06, 6.07, 5.82], [1.02, 10.58, 6.44], [1.02, 4.14, 6.48], [3.06, 2.19, 7.12], [1.02, 0.25, 7.75], [1.02, 6.7, 7.75], [3.06, 11.23, 8.38], [1.02, 9.27, 9.05], [1.02, 2.82, 9.09], [3.06, 7.34, 9.76], [1.02, 11.87, 10.35], [1.02, 5.44, 10.38], [3.07, 3.41, 11.03], [1.02, 1.49, 11.67], [1.02, 8.05, 11.78], [3.05, 12.43, 12.36], [1.02, 4.0, 12.69], [1.02, 10.62, 12.86], [1.02, 0.18, 14.06], [1.02, 6.86, 14.22], [1.02, 4.28, 15.21], [1.02, 8.34, 16.39], [3.06, 6.28, 15.78], [3.06, 12.63, 15.84], [3.06, 3.63, 17.0], [3.03, 10.06, 17.04], [1.02, 11.97, 17.7], [3.07, 1.04, 18.42], [3.06, 7.54, 18.39], [1.02, 3.0, 19.05], [3.06, 4.94, 19.71], [3.06, 11.38, 19.7], [1.02, 6.87, 20.37], [3.07, 2.35, 21.0], [3.07, 8.8, 21.03], [1.02, 10.74, 21.66], [3.06, 12.67, 22.3], [3.06, 6.22, 22.31], [1.02, 1.7, 22.94], [3.06, 3.64, 23.61], [3.07, 10.09, 23.63], [1.02, 5.58, 24.31], [3.07, 1.03, 24.87], [3.07, 7.47, 24.93], [1.02, 9.49, 25.58], [3.06, 11.41, 26.22], [3.06, 4.87, 26.34], [1.02, 0.45, 26.89], [5.11, 9.31, 2.44], [5.11, 2.92, 2.51], [7.15, 0.92, 3.26], [5.11, 11.9, 3.86], [5.11, 5.42, 3.86], [7.15, 9.94, 4.49], [5.11, 8.01, 5.15], [5.11, 1.56, 5.17], [7.15, 6.07, 5.82], [5.11, 10.58, 6.44], [5.11, 4.14, 6.48], [7.15, 2.19, 7.12], [5.11, 0.25, 7.75], [5.11, 6.7, 7.76], [7.16, 11.23, 8.38], [5.11, 9.27, 9.06], [5.11, 2.82, 9.09], [7.15, 7.34, 9.76], [5.11, 11.88, 10.32], [5.11, 5.45, 10.38], [7.15, 3.41, 11.03], [5.11, 1.47, 11.7], [5.11, 8.03, 11.77], [7.16, 12.43, 12.36], [5.11, 4.01, 12.7], [5.11, 10.65, 12.79], [5.11, 0.08, 14.12], [5.11, 6.8, 14.21], [5.11, 4.26, 15.23], [5.11, 10.74, 15.45], [7.16, 6.28, 15.78], [7.15, 12.62, 15.84], [5.11, 8.24, 16.44], [7.15, 3.63, 17.0], [7.18, 10.06, 17.04], [5.11, 12.03, 17.83], [7.15, 1.04, 18.42], [7.15, 7.54, 18.39], [5.11, 3.0, 19.05], [7.15, 4.94, 19.71], [7.16, 11.38, 19.7], [5.11, 6.87, 20.38], [7.15, 2.35, 21.0], [7.15, 8.8, 21.03], [5.11, 10.74, 21.67], [7.15, 12.67, 22.3], [7.15, 6.22, 22.31], [5.11, 1.69, 22.93], [7.15, 3.64, 23.61], [7.15, 10.09, 23.63], [5.11, 5.58, 24.31], [7.15, 1.03, 24.87], [7.15, 7.47, 24.93], [5.11, 9.49, 25.58], [7.15, 11.41, 26.22], [7.15, 4.87, 26.34], [5.11, 0.45, 26.89]], "top_of_the_easiest_route_A": [[3.06, 11.27, 1.95], [1.02, 10.69, 28.38], [1.02, 3.98, 28.72], [7.15, 11.27, 1.95], [5.11, 10.69, 28.38], [5.11, 3.98, 28.72], [3.06, 8.68, 0.65], [3.06, 2.18, 0.86], [1.02, 6.67, 1.2], [1.02, 0.28, 1.24], [3.06, 4.71, 1.86], [3.06, 8.88, 27.26], [3.06, 2.26, 27.37], [3.06, 12.73, 28.6], [3.06, 6.12, 28.77], [7.15, 8.68, 0.65], [7.15, 2.18, 0.86], [5.11, 6.67, 1.2], [5.11, 0.28, 1.24], [7.15, 4.71, 1.86], [7.15, 8.88, 27.26], [7.15, 2.26, 27.37], [7.15, 12.73, 28.6], [7.15, 6.12, 28.77], [3.06, 7.37, 3.22], [3.06, 3.54, 4.54], [3.06, 12.56, 5.79], [3.06, 8.68, 7.11], [3.06, 4.82, 8.41], [3.06, 0.93, 9.67], [3.06, 10.0, 10.92], [3.06, 6.08, 12.36], [3.03, 2.29, 13.78], [3.09, 8.94, 14.17], [1.01, 1.57, 16.51], [1.02, 5.54, 17.78], [1.02, 9.36, 19.14], [1.03, 0.35, 20.38], [1.02, 4.24, 21.68], [1.02, 8.11, 23.0], [1.02, 12.01, 24.25], [1.02, 2.95, 25.48], [1.02, 6.89, 26.94], [7.15, 7.37, 3.22], [7.15, 3.54, 4.54], [7.15, 12.56, 5.79], [7.15, 8.69, 7.11], [7.15, 4.82, 8.41], [7.15, 0.94, 9.66], [7.16, 10.0, 10.95], [7.15, 6.08, 12.36], [7.16, 2.34, 13.73], [7.12, 9.01, 14.18], [5.14, 1.54, 16.49], [5.11, 5.53, 17.78], [5.11, 9.36, 19.14], [5.11, 0.34, 20.36], [5.11, 4.24, 21.67], [5.11, 8.11, 23.0], [5.11, 12.02, 24.25], [5.11, 2.95, 25.48], [5.11, 6.89, 26.94], [1.02, 9.32, 2.43], [1.02, 2.93, 2.5], [3.06, 0.93, 3.26], [1.02, 11.92, 3.85], [1.02, 5.44, 3.85], [3.06, 9.96, 4.49], [1.02, 8.04, 5.15], [1.02, 1.58, 5.15], [3.06, 6.11, 5.81], [1.02, 10.62, 6.44], [1.02, 4.18, 6.47], [3.06, 2.23, 7.1], [1.02, 0.3, 7.73], [1.02, 6.76, 7.74], [3.06, 11.28, 8.38], [1.02, 9.33, 9.06], [1.02, 2.88, 9.06], [3.06, 7.4, 9.74], [1.02, 11.94, 10.33], [1.02, 5.52, 10.36], [3.06, 3.49, 11.0], [1.02, 1.57, 11.64], [1.02, 8.12, 11.79], [3.05, 12.54, 12.3], [1.02, 4.1, 12.68], [1.04, 10.73, 12.9], [0.96, 0.23, 14.02], [1.02, 6.84, 14.22], [1.02, 4.22, 15.23], [1.01, 8.29, 16.42], [3.06, 6.23, 15.78], [1.91, 11.42, 15.37], [3.07, 3.54, 16.98], [3.08, 9.92, 17.16], [1.02, 11.91, 17.83], [3.07, 0.96, 18.4], [3.06, 7.45, 18.42], [1.03, 2.93, 19.05], [3.07, 4.86, 19.71], [3.06, 11.32, 19.76], [1.02, 6.8, 20.39], [3.07, 2.29, 21.0], [3.07, 8.74, 21.06], [1.02, 10.69, 21.7], [3.07, 12.63, 22.31], [3.07, 6.17, 22.32], [1.02, 1.66, 22.94], [3.07, 3.61, 23.61], [3.07, 10.06, 23.65], [1.02, 5.54, 24.32], [3.07, 1.01, 24.88], [3.07, 7.44, 24.94], [1.02, 9.47, 25.59], [3.06, 11.39, 26.23], [3.07, 4.85, 26.34], [1.02, 0.44, 26.9], [5.11, 9.32, 2.43], [5.11, 2.93, 2.5], [7.15, 0.93, 3.26], [5.11, 11.92, 3.85], [5.11, 5.44, 3.85], [7.15, 9.96, 4.49], [5.11, 8.04, 5.15], [5.11, 1.58, 5.15], [7.15, 6.11, 5.81], [5.11, 10.62, 6.44], [5.11, 4.18, 6.46], [7.15, 2.23, 7.1], [5.1, 0.29, 7.73], [5.11, 6.76, 7.75], [7.15, 11.27, 8.38], [5.11, 9.33, 9.06], [5.1, 2.88, 9.04], [7.15, 7.4, 9.75], [5.1, 11.93, 10.3], [5.1, 5.51, 10.36], [7.15, 3.5, 11.0], [5.1, 1.61, 11.6], [5.1, 8.11, 11.78], [7.12, 12.52, 12.34], [5.1, 4.11, 12.69], [5.08, 10.72, 12.81], [5.07, 0.36, 13.91], [5.11, 6.8, 14.21], [5.11, 4.2, 15.24], [5.0, 10.84, 15.48], [7.16, 6.23, 15.78], [7.19, 12.51, 15.74], [5.13, 8.22, 16.45], [7.15, 3.54, 16.99], [7.17, 10.01, 17.07], [5.11, 11.96, 17.87], [7.16, 0.97, 18.44], [7.15, 7.48, 18.4], [5.11, 2.93, 19.04], [7.15, 4.87, 19.71], [7.15, 11.31, 19.72], [5.11, 6.8, 20.39], [7.15, 2.29, 20.99], [7.15, 8.74, 21.05], [5.11, 10.69, 21.7], [7.16, 12.63, 22.31], [7.15, 6.17, 22.32], [5.11, 1.66, 22.94], [7.15, 3.61, 23.62], [7.15, 10.05, 23.65], [5.11, 5.54, 24.32], [7.15, 1.01, 24.88], [7.15, 7.44, 24.94], [5.11, 9.47, 25.59], [7.15, 11.39, 26.23], [7.15, 4.85, 26.34], [5.11, 0.44, 26.9]]}, "run_times": ["search for forms and paths on the learned potential PET-MAD (175 atoms): 5,731 s on 16 vCPUs (AMD EPYC).", "r²SCAN relaxations of forms, paths and saddles in the DFT code, 19 runs (107 to 175 atoms): 107 to 1,048 s each on 8 vCPUs (AMD EPYC, Intel Xeon).", "search for forms and paths on the learned potential PET-MAD, 6 runs (107 to 175 atoms): 2 to 563 s each on 8 vCPUs (AMD EPYC, Intel Xeon).", "r²SCAN single point, with a search for lower electronic states, in the DFT code, 6 runs (175 atoms): 330 to 625 s each on 16 vCPUs (AMD EPYC, Intel Xeon).", "r²SCAN single point, with a search for lower electronic states, in the DFT code, 8 runs (175 to 176 atoms): 30 to 34 s each on one H200.", "PBEsol stresses of the perfect crystal, for its lattice, in the DFT code (4 atoms): 5 s on 16 vCPUs (AMD EPYC).", "PBEsol single point, with a search for lower electronic states, in the DFT code, 4 runs (175 to 176 atoms): 17 to 22 s each on one H200.", "RPBE stresses of the perfect crystal, for its lattice, in the DFT code (4 atoms): 5 s on 16 vCPUs (AMD EPYC).", "RPBE single point, with a search for lower electronic states, in the DFT code, 4 runs (175 to 176 atoms): 18 to 19 s each on one H200.", "r²SCAN single point, with a search for lower electronic states, in the DFT code, 9 runs (107 to 108 atoms): 149 to 561 s each on 8 vCPUs (AMD EPYC).", "PBEsol single point, with a search for lower electronic states, in the DFT code, 3 runs (107 to 108 atoms): 85 to 105 s each on 8 vCPUs (AMD EPYC).", "RPBE single point, with a search for lower electronic states, in the DFT code, 3 runs (107 to 108 atoms): 95 to 111 s each on 8 vCPUs (AMD EPYC)."]}